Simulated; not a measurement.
{"reaction": "TaH3Cp2 + O → TaH2Cp2 + OH", "what": "Abstraction in the gas: O takes H from Ta.", "abbreviations": {"Cp": "cyclopentadienyl, C5H5"}, "about": "One reaction of two uncharged molecules in the gas. The first is a precursor for atomic layer or chemical vapour deposition, a fragment of one or the product of its earlier exchanges, and the other a co-reactant, etchant, by-product or radical that it may meet. Such reactions run where doses overlap, and are only analogues of those on a surface. The reaction was listed by rule, so the same pair may react faster in another way, and its molecules may never have been made. Each is taken as a monomer, though some, such as BH3 and many of Al's, dimerise. Formulas show which atoms are joined, and no multiple bonds.", "method": {"program": "PySCF 2.15.1, in Gaussian basis sets with density fitting. Elements beyond Kr have scalar-relativistic core potentials, and lighter ones no relativity.", "search": "The learned potential OrbMol-v2 searched each molecule's shapes, conformers and spins. It sought the path from random guesses with the bonds half made, and by drawing the free molecules together, and followed each saddle down on both sides. Isomers of one complex are taken to interconvert freely.", "structures": "The lowest few forms of each molecule and the lowest path's saddles were relaxed in ωB97X-D3(BJ), in def2-TZVP with def2-SVP on C and H. So were that path's intermediates, and the reactants' complex and the deepest one where the potential binds them by over 34 kJ/mol, in one whole spin. That functional also gave the harmonic vibrations (by finite differences), the dipoles, the Mayer bond orders and the Hirshfeld charges, whose free atoms are spherical, spin-restricted Hartree–Fock ones.", "energies": "Single points on those structures in def2-TZVPD, with no counterpoise correction. ωB97M-V is the main method, and each molecule has the spin that is lowest in it. Open shells are unrestricted, and so is a singlet saddle, pair's complex or molecule with a partly filled d shell, where ωB97X-D3(BJ) finds that lower. Those states were tested for stability only in that functional, from which the others start. The d⁰ molecules of Cr, Ru and Os were tested too, unless a doubt says otherwise, but are taken as open shells only where all four functionals prefer that by 8 kJ/mol or more, since exact exchange favours it. Other singlet molecules are restricted and untested. r²SCAN has no exact exchange, and usually puts barriers too low. Spin–orbit coupling is left out, but for the levels of free O, OH and halogen atoms, which are from separate first-order PBE0 runs in our DFT code.", "thermal_terms": "Ideal gases at 1 bar, of rigid rotors with unscaled harmonic vibrations, each in one conformer. The entropy of modes under about 100 cm⁻¹ is damped by Grimme's formula. All the methods share these terms."}, "known_errors": ["Against measurements on small molecules, ωB97M-V missed three of our five marks. Its reaction enthalpies are off by 7 kJ/mol on average (8%) in 27 cases with no transition metal, which passed, and by 20 (24%) in 14 with one, which missed. Its 16 rates of abstraction are off threefold on average, which passed. Its 12 other rates are off twentyfold, and their changes between like cases by 106%, which missed. The worst are its only two of transition metals: Ti(NMe2)4 with NH3 is ten million times too slow, for no known reason, and Fe(CO)4 with H2, which changes spin, 20,000 times too fast. Its 20 activation energies are off by 7 kJ/mol (42%), which missed. In that order CCSD(T), which lacks that Ti case, is off by 6%, 16%, elevenfold, eightfold and 21%. Four more cases have no calculated rate. Nearly all the rates are of silanes and germanes, and none is of Mo, W, Ru, Rh or Ir, nor of an exchange between centres, a silylation, an addition to an oxo or a transfer of O.", "In 47 random cases with a rate, most of them small, a separate search from other random starts gave one over ten times higher in 1 (2%), by 300,000 times, and over ten times lower in 2.", "DFT refines only the potential's lowest saddle for a stage, unless that fails. "], "molecules": {"TaH3Cp2": {"spin": "singlet", "reacting_bonds": ["Ta–H 1.77 Å, order 0.92"], "charges_e": ["Ta +0.25"], "dipole_D": 2.84, "symmetry_number": 2}, "O": {"spin": "triplet", "dipole_D": 0.0, "symmetry_number": 1}, "TaH2Cp2": {"spin": "doublet", "charges_e": ["Ta +0.26"], "dipole_D": 2.57, "symmetry_number": 2}, "OH": {"spin": "doublet", "reacting_bonds": ["O–H 0.98 Å, order 0.99"], "charges_e": ["O -0.17"], "dipole_D": 1.75, "symmetry_number": 1}}, "reaction_enthalpy_at_298_K_kJ_mol": {"ωB97M-V": -170.7, "PW6B95-D3(BJ)": -162.9, "PBE0-D3(BJ)": -167.4, "r²SCAN-D4": -174.8, "range": "11.9 kJ/mol, 7% of their mean size", "signs": "agree"}, "of_which_zero_point_kJ_mol": -3.8, "reaction_entropy_at_298_K_J_mol_K": 30.3, "ωB97M-V_reaction_free_energy_at_1_bar_kJ_mol": {"100 °C": -181.9, "200 °C": -184.9, "300 °C": -187.9, "400 °C": -190.8}, "paths": [{"whole_spin": "triplet", "tries": 208, "path": "The lowest found, which DFT didn't confirm whole, so it has no rate. A lower one may exist.", "stages": [{"no_saddle_in_DFT": "The potential has one between the reactants' complex and the products' complex. DFT converged no saddle from it.", "electronic_energy_of_the_potentials_saddle_over_the_free_reactants_kJ_mol": {"ωB97M-V": -54.9, "PW6B95-D3(BJ)": -80.1, "PBE0-D3(BJ)": -67.3, "r²SCAN-D4": -105.0, "range": "50.1 kJ/mol, 65% of their mean size", "signs": "agree"}}], "lowest_complexes_found": [{"what": "the reactants' complex", "enthalpy_over_the_free_reactants_at_298_K_kJ_mol": {"ωB97M-V": -19.1, "PW6B95-D3(BJ)": -48.2, "PBE0-D3(BJ)": -40.6, "r²SCAN-D4": -78.2, "range": "59.1 kJ/mol, 127% of their mean size", "signs": "agree"}, "entropy_at_298_K_J_mol_K": -116.1, "parting": ["Ta–H 1.75 Å, order 0.85"], "forming": ["O–H 2.57 Å, order 0.00"], "other_bonds_between_the_two": ["Ta–O 2.09 Å, order 0.83"], "charge_on_the_first_reactants_atoms_e": 0.32, "spin_on_them": 1.07}]}], "doubts": ["An open 5d shell has strong spin–orbit coupling, which is left out, and can move these energies by tens of kJ/mol."], "run_times": ["search over shapes, conformers and spins, with the learned potential OrbMol-v2, 3 runs (2 to 24 atoms): 9 to 188 s each on 4 vCPUs (AMD EPYC, Intel Xeon).", "ωB97X-D3(BJ) relaxations and vibrations, and single points in four functionals, in PySCF, 2 runs (23 to 24 atoms): 2,384 to 2,804 s each on 8 vCPUs (AMD EPYC).", "ωB97X-D3(BJ) relaxations and vibrations, and single points in four functionals, in PySCF, 2 runs (1 to 2 atoms): 5 to 7 s each on 4 vCPUs (AMD EPYC).", "search for a reaction's path, with the learned potential OrbMol-v2, 2 runs (25 atoms): 1,193 to 1,387 s each on 16 vCPUs (AMD EPYC).", "ωB97X-D3(BJ) saddle search and vibrations, and single points in four functionals, in PySCF (25 atoms): 18,233 s on 8 vCPUs (AMD EPYC).", "ωB97X-D3(BJ) relaxation of a complex, in PySCF (25 atoms): 2,365 s on 8 vCPUs (AMD EPYC).", "ωB97X-D3(BJ) relaxation of a complex, its vibrations, and single points in four functionals, in PySCF (25 atoms): 9,063 s on 8 vCPUs (AMD EPYC)."]}